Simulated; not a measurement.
{"formula": "Y5AuGa4", "space_group": "P4/mmm", "property": "plasma frequency and Fermi velocity", "method": {"name": "r²SCAN", "program": "The DFT code and BoltzTraP2 26.3.1", "known_error": "In our tests on 28 metals, its plasma frequencies missed the measured ones by 13% in the median and were mostly too high, most of all in the magnets Fe and FeSn, at 1.7 and 2.6 times the measured."}, "notes": ["BoltzTraP2 interpolated the bands from 255 irreducible k-points. The sums over the Fermi surface are at 300 K, without spin–orbit coupling. The plasma frequency is Drude's, unscreened. All electrons are taken to have one mean free path λ, which isn't calculated. Correlations that make electrons heavier are left out."], "values": {"plasma_frequency_eV": 3.26, "rms_fermi_velocity_1e5_m_per_s": 4.68, "resistivity_times_mean_free_path_1e-16_ohm_m2": 24.2, "lowest_plasma_frequency_eV": 2.15, "highest_plasma_frequency_eV": 3.69, "resistivity_times_mean_free_path_along_best_axis_1e-16_ohm_m2": 18.8, "resistivity_times_mean_free_path_along_worst_axis_1e-16_ohm_m2": 56.5}, "structure": {"cell": {"a": 3.575, "c": 17.835}, "sites": [["Y", "1a", 0, 0, 0], ["Y", "2g", 0, 0, 0.1993], ["Y", "2g", 0, 0, 0.3997], ["Au", "1d", 0.5, 0.5, 0.5], ["Ga", "2h", 0.5, 0.5, 0.0989], ["Ga", "2h", 0.5, 0.5, 0.2984]], "relaxed_in": "r²SCAN", "starting_structure": "a guess, made by putting other elements into a known structure and scaling its cell"}, "ground_state": {"method": "r²SCAN", "program": "dft", "energy_above_hull_meV_per_atom": 104, "magnetic_order": "none"}, "notes_on_the_results": {"notes": ["The plasma frequency is 3.69 eV in the ab plane and 2.15 along c, with a root mean square of 3.26. On their own k-mesh, these sums have 0.42 states per eV and atom at the Fermi level.", "The resistivity times λ is 18.8 × 10⁻¹⁶ Ω m² in the ab plane and 56.5 along c, with a harmonic mean of 24.2."]}, "run_times": {"this_property": ["r²SCAN single point with band energies (10 atoms, 256 k-points, bands at 45 k-points): 19 s on 4 vCPUs (AMD EPYC).", "r²SCAN single point with band energies, 4 runs (10 atoms, 256 k-points): from 9 s (bands at 255 k-points) to 16 s (bands at 320 k-points) on 16 vCPUs, summing to 48 s.", "BoltzTraP2, band interpolation and Boltzmann transport, 3 runs (10 atoms): from 6 s (9 bands, 45 irreducible k-points) to 8 s (11 bands, 255 irreducible k-points) on 4 vCPUs (AMD EPYC), summing to 20 s.", "Together these used 15 vCPU-minutes."]}}